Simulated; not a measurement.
{"formula": "Mg6Au2Al", "space_group": "Immm", "property": "plasma frequency and Fermi velocity", "method": {"name": "r²SCAN", "program": "The DFT code and BoltzTraP2 26.3.1", "known_error": "In our tests on 28 metals, its plasma frequencies missed the measured ones by 13% in the median and were mostly too high, most of all in the magnets Fe and FeSn, at 1.7 and 2.6 times the measured."}, "notes": ["BoltzTraP2 interpolated the bands from 1728 irreducible k-points. The sums over the Fermi surface are at 300 K, without spin–orbit coupling. The plasma frequency is Drude's, unscreened. All electrons are taken to have one mean free path λ, which isn't calculated. Correlations that make electrons heavier are left out."], "structure": {"cell": {"a": 8.441, "b": 8.65, "c": 10.174}, "sites": [["Mg", "8l", 0, 0.1924, 0.1533], ["Mg", "8m", 0.3068, 0, 0.2516], ["Mg", "8n", 0.3093, 0.3017, 0], ["Au", "4e", 0.1993, 0, 0], ["Au", "4i", 0, 0, 0.3576], ["Al", "2b", 0, 0.5, 0.5], ["Al", "2d", 0.5, 0, 0.5]], "relaxed_in": "r²SCAN", "starting_structure": "a guess, made by putting other elements into a known structure and scaling its cell"}, "values": {"plasma_frequency_eV": 4.09, "rms_fermi_velocity_1e5_m_per_s": 6.6, "resistivity_times_mean_free_path_1e-16_ohm_m2": 21.0, "lowest_plasma_frequency_eV": 3.29, "highest_plasma_frequency_eV": 4.55, "resistivity_times_mean_free_path_along_best_axis_1e-16_ohm_m2": 18.0, "resistivity_times_mean_free_path_along_worst_axis_1e-16_ohm_m2": 29.3}, "ground_state": {"method": "r²SCAN", "program": "dft", "energy_above_hull_meV_per_atom": 67, "magnetic_order": "none"}, "notes_on_the_results": {"notes": ["The plasma frequency is 4.55 eV along a, 4.31 along c and 3.29 along b, with a root mean square of 4.09. On their own k-mesh, these sums have 0.30 states per eV and atom at the Fermi level.", "The resistivity times λ is 18.0 × 10⁻¹⁶ Ω m² along a, 18.8 along c and 29.3 along b, with a harmonic mean of 21.0."]}, "run_times": {"this_property": ["r²SCAN single point with band energies, 10 runs (18 atoms, 5×5×5 k-mesh): from 23 s (bands at 38 k-points) to 1.7 min (bands at 864 k-points) on 16 vCPUs (Intel Xeon), summing to 8.7 min.", "BoltzTraP2, band interpolation and Boltzmann transport, 5 runs (18 atoms, 7 bands): from 4 s (38 irreducible k-points) to 22 s (1,728 irreducible k-points) on 4 vCPUs (AMD EPYC), summing to 52 s.", "Together these used 2.4 vCPU-hours."]}}